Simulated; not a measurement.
{"property": "nucleation of a metal on a surface: a small cluster, flat against heaped", "metal": "In", "atoms": 5, "substrate": "bare TiC(100)", "series": ["In clusters on bare TiC(100), by the number of atoms", "Clusters of 5 atoms on bare TiC(100), by the metal", "Clusters of 5 In atoms, by the substrate"], "slab": "The slab was cut from the bulk crystal, with 4 atomic layers. The lowest 2 are held at the bulk's places. Its cell has 104 atoms. ", "method": "Plane-wave PAW DFT, with a dipole correction, a 3×3 k-mesh and 0.15 eV of Gaussian smearing, from which the energies are extrapolated to none. r²SCAN+rVV10 (cutoff 450 eV) chose the structures. RPBE (420 eV) and PBEsol (420 eV) relaxed those again wherever they give a value, with no wider search. All are on r²SCAN+rVV10's lattice. In the DFT code each final energy had a search for lower electronic states with collinear spins, which doesn't try every magnetic order. There is no spin–orbit, zero-point or thermal term, and no vibrations were calculated. The free atom is in each method's lowest state, which needn't be the real atom's.", "search": "The learned potentials PET-MAD-S v1.6.0 and PET-OMat-S v1.0.0 (with D3) and a third one relaxed 470 random, grown and altered starts, and any that split or came within 4.3 Å of its periodic image was dropped. r²SCAN+rVV10 at 450 eV on a 2×2 k-mesh shifted off Γ began to relax 22 of their low structures, and went on with 5, of which 3 had the full settings. A potential also chose some of the relaxations' steps, but every structure here ends on DFT's own forces (at most 0.06 eV/Å, or 0.08 in the other relaxed methods).", "definitions": "A cluster is heaped if an atom sits on top of others, or stands over 1.2 Å above one and clearly further from the slab, so an upright one counts. Any other is called flat, and can be tilted, puckered or even three-dimensional. Either may be a saddle. One under which a bond of the slab has parted counts apart, as reacted. Reactions, alloying and defects weren't searched for. But for their difference, the energies are of the lower of flat and heaped, and a positive binding is a gain.", "known_errors": "This method missed our own marks against measurements. In r²SCAN+rVV10, dimers' binding on metals had a median error of 47% (0.09 eV; always guessing the measured median gives 34%), too strong in 6 of 14, with the right sign in 10 of 11 changes over 0.1 eV. Lone atoms' binding, nearly all on metals, had a median error of 26% (0.53 eV; always guessing the measured median gives 15%), too strong in 21 of 26, with the right sign in 48 of 62 changes over 0.1 eV. Whether the flat cluster of six is the lower gave the observed wetting in 50 of 59 pairs, and wrongly said 'wets' in 9 and 'does not wet' in 0, while guessing that metals alone are wetted gets 50. No nitride, silica or passivated face was among these. A search of twice the effort from another seed, on 25 random pairs of this sort, ended over 0.1 eV lower for 8 of 129 structures and as much higher for 1 (by at most 1.2 eV, or 11% of that one's binding against free atoms). It found 6 forms that the first hadn't, and missed 3. With a denser mesh (and a metal one layer thicker) or a wider sheet, the binding per atom of 12 clusters of four against free atoms moved by at most 0.09 eV (2%). Heaped less flat moved by at most 0.11 eV (10% of its mean size), but for one case whose new search missed the lowest heap, by 2.0 eV.", "doubts": ["Some of these results are doubtful; see the notes after them."], "energies_eV": {"heaped less flat, for the whole cluster (positive if flat is lower)": {"r²SCAN+rVV10": 0.48, "RPBE": 0.32, "PBEsol": 0.38}, "binding per atom, against lone adatoms": {"r²SCAN+rVV10": 0.41, "RPBE": 0.28, "PBEsol": 0.46}, "binding of the last atom, against a lone adatom": {"r²SCAN+rVV10": 0.6, "RPBE": 0.51, "PBEsol": 0.63}, "binding per atom, against free atoms": {"r²SCAN+rVV10": 2.71, "RPBE": 1.91, "PBEsol": 2.74}, "binding against two clusters, of 3 and 2 atoms": {"r²SCAN+rVV10": 1.38, "RPBE": 1.0, "PBEsol": 1.35}}, "agreement_on_the_sign": {"heaped less flat, for the whole cluster (positive if flat is lower)": "all 3 methods agree", "binding per atom, against lone adatoms": "all 3 methods agree"}, "structures_in_r²SCAN+rVV10": {"surface_cell_ang": [[11.02, 0.0], [0.0, 11.02]], "flat": {"shape": "planar", "raised_atoms": 0, "distances_between_neighbours_ang": [2.98, 2.99, 3.01, 3.06, 3.1], "each_atom's_nearest_in_the_slab_ang": ["C 2.34", "C 2.38", "C 2.38", "C 2.41", "C 2.47"], "heights_over_the_clean_slab's_highest_atom_but_H_ang": [2.31, 2.39, 2.37, 2.42, 2.5], "largest_move_of_a_slab_atom_but_H_ang": 0.05, "bader_charge_e": 0.81, "atoms'_Hirshfeld_moments_muB": [0.0, 0.0, 0.0, 0.0, 0.0], "moment_of_the_cell_muB": 0.0, "work_function_eV": 4.71, "binding_within_the_cluster_lifted_off_and_frozen_eV": 6.6, "binding_of_that_frozen_cluster_to_the_slab_eV": 6.94, "distance_to_its_periodic_image_ang": 6.5, "atoms_from_its_middle_ang": ["In -1.34 0.27 -0.09", "In 2.67 0.98 -0.01", "In 1.10 -1.56 -0.02", "In 0.29 2.80 0.02", "In -2.73 -2.49 0.10"], "nearest_slab_atoms_ang": ["C -1.32 0.25 -2.43", "C 2.93 1.09 -2.37", "C 1.22 -1.46 -2.40", "C 0.37 2.79 -2.39", "C -3.02 -2.30 -2.34", "Ti 0.78 0.66 -2.55", "Ti -0.89 -1.89 -2.52", "Ti -1.77 2.38 -2.50", "Ti -3.45 -0.17 -2.49", "Ti -2.60 -4.44 -2.49", "Ti 1.66 -3.59 -2.50", "Ti 3.36 -1.05 -2.48", "Ti -0.06 4.92 -2.49", "Ti 2.50 3.22 -2.48"]}, "heaped": {"shape": "three-dimensional", "raised_atoms": 1, "distances_between_neighbours_ang": [3.1, 3.1, 3.11, 3.11, 3.14, 3.14, 3.15, 3.15], "each_atom's_nearest_in_the_slab_ang": ["Ti 4.73", "C 2.33", "C 2.33", "C 2.33", "C 2.33"], "heights_over_the_clean_slab's_highest_atom_but_H_ang": [4.59, 2.34, 2.34, 2.34, 2.34], "largest_move_of_a_slab_atom_but_H_ang": 0.04, "bader_charge_e": 0.66, "atoms'_Hirshfeld_moments_muB": [0.0, 0.0, 0.0, 0.0, 0.0], "moment_of_the_cell_muB": 0.0, "work_function_eV": 4.47, "binding_within_the_cluster_lifted_off_and_frozen_eV": 6.77, "binding_of_that_frozen_cluster_to_the_slab_eV": 6.29, "distance_to_its_periodic_image_ang": 6.8, "atoms_from_its_middle_ang": ["In -0.01 0.00 1.80", "In -2.15 -0.42 -0.45", "In 2.16 0.42 -0.45", "In -0.42 2.16 -0.45", "In 0.42 -2.16 -0.45"], "nearest_slab_atoms_ang": ["C -2.13 -0.43 -2.78", "C -0.43 2.13 -2.78", "C 0.43 -2.13 -2.78", "C 2.13 0.43 -2.78", "Ti -4.26 -0.85 -2.89", "Ti 4.26 0.85 -2.89", "Ti 0.85 -4.26 -2.89", "Ti -0.85 4.26 -2.89", "Ti 1.72 2.57 -2.88", "Ti -2.57 1.71 -2.88", "Ti 2.57 -1.71 -2.88", "Ti -1.71 -2.57 -2.88", "Ti 0.00 0.00 -2.93"]}}, "lone_adatom": {"binding_against_the_free_atom_eV": {"r²SCAN+rVV10": 2.3, "RPBE": 1.63, "PBEsol": 2.28}, "in_r²SCAN+rVV10": {"each_atom's_nearest_in_the_slab_ang": ["C 2.34"], "heights_over_the_clean_slab's_highest_atom_but_H_ang": [2.42], "largest_move_of_a_slab_atom_but_H_ang": 0.08, "bader_charge_e": 0.46, "atoms'_Hirshfeld_moments_muB": [0.0], "moment_of_the_cell_muB": 0.0, "work_function_eV": 4.22}}, "free_atom's_unpaired_electrons": {"r²SCAN+rVV10": 1.0, "RPBE": 1.0, "PBEsol": 1.0}, "clean_slab_in_r²SCAN+rVV10": {"work_function_eV": 4.5}, "other_runs": "Those of the lone adatom, the clean slab and the other references are in this pair's record of two atoms, and each smaller cluster's in its own.", "notes_on_the_results": {"doubts": ["With 5 In a learned potential gave a lower structure that came too near its periodic image, such as an endless chain, so a larger cell may hold a lower and longer shape."]}, "run_times": ["relaxations with a learned potential, and not DFT, 5 runs (109 atoms): 1 to 20 s each on one shared H100.", "search for a cluster's structures on the learned potential PET-MAD-S v1.6.0 (109 atoms): 278 s on 8 vCPUs (Intel Xeon).", "search for a cluster's structures on the learned potential PET-OMat-S v1.0.0 (109 atoms): 217 s on 8 vCPUs (Intel Xeon).", "r²SCAN+rVV10 points of a first look at a cluster, in the DFT code, 8 runs (109 atoms): 10 to 18 s each on one H100.", "r²SCAN+rVV10 points of a first look at a cluster (first steps chosen on PET-MAD-S v1.6.0, corrected to them), in the DFT code, 7 runs (109 atoms): 18 to 30 s each on one H100.", "r²SCAN+rVV10 points of a first look at a cluster (first steps chosen on PET-OMat-S v1.0.0, corrected to them), in the DFT code, 7 runs (109 atoms): 16 to 23 s each on one H100.", "r²SCAN+rVV10 points that relax a cluster (first steps chosen on PET-OMat-S v1.0.0, corrected to them), in the DFT code (109 atoms): 46 s on one H100.", "r²SCAN+rVV10 points that relax a cluster, with the search for lower states (first steps chosen on PET-OMat-S v1.0.0, corrected to them), in the DFT code, 2 runs (109 atoms): 38 to 51 s each on one H100.", "r²SCAN+rVV10 points that relax a cluster, with the search for lower states (first steps chosen on PET-MAD-S v1.6.0, corrected to them), in the DFT code (109 atoms): 47 s on one H100.", "RPBE points that relax a cluster, with the search for lower states (first steps chosen on PET-OMat-S v1.0.0, corrected to them), in the DFT code, 2 runs (109 atoms): 28 to 41 s each on one H100.", "PBEsol points that relax a cluster, with the search for lower states (first steps chosen on PET-OMat-S v1.0.0, corrected to them), in the DFT code, 2 runs (109 atoms): 27 to 31 s each on one H100.", "r²SCAN+rVV10 single points of a cluster lifted off its slab, with the search for lower states, in the DFT code, 2 runs (5 atoms): 15 to 18 s each on one H100."]}